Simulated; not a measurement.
{"series": "Adsorption of BCl3 on NHx-ended nitrides", "what_changes": "the nitride", "about": "These values are gathered from the members' own records, and the series may have further members that aren't given here. A pair of members is compared in the methods that have both. The methods disagree on it if two put it in opposite orders, each by more than any stated margin, and it's otherwise too close to tell if one is within that margin. Signs are counted likewise. A percentage is null where the mean size is within the margin. Agreement between methods doesn't show that they're right.", "quantities": [{"quantity": "adsorption energy, in eV", "methods_and_checks": ["Plane-wave PAW DFT, with one adsorbate in a periodic slab's cell. A learned potential proposed the poses, r²SCAN+rVV10 relaxed the best, and the other functionals took its lowest structure, which they relaxed again on metals and left as it was elsewhere, so another form may be lower in them. Each value is for the lowest structure found in which the adsorbate stays whole, counted from the clean slab and the free adsorbate, and is negative for binding. A member that reacted in every start, or in effect in its lowest structure, is missing. Reactions weren't searched for and no barrier was calculated, so a member with no remark on a lower product may be only metastable too. Members can also differ in their cell, as each one's coverage shows, and unlike surfaces in their slab's thickness and in how fully they're ended."], "members": [{"member": "AlN(0001), with NH₂ on three in four of the top Al atoms and NH₃ on the rest", "note": "1.0 per nm²; B bonded to the surface's N at 1.60 Å, hydrogen-bonded; its class is unchecked against measurements", "r²SCAN+rVV10": -0.92, "rev-vdW-DF2": -0.8, "RPBE-D3": -0.83, "HSE06-D3": -1.04, "ωB97M-V": -0.95}, {"member": "β-Si₃N₄(0001) with 6.0 NH₂ and 6.0 NH per nm²", "note": "0.7 per nm²; B bonded to the surface's N at 1.57 Å, hydrogen-bonded; its class is unchecked against measurements", "r²SCAN+rVV10": -1.67, "rev-vdW-DF2": -1.53, "RPBE-D3": -1.55, "HSE06-D3": -1.82, "ωB97M-V": -1.73}, {"member": "TiN(111), with a full layer of NH in the places of the next N", "note": "1.1 per nm²; B bonded to the surface's N at 1.49 Å, hydrogen-bonded, with 1 N–H bond of the slab opened; its class is unchecked against measurements", "r²SCAN+rVV10": -1.26, "rev-vdW-DF2": -1.17, "vdW-DF2": -0.61}, {"member": "GaN(0001), with NH₂ on three in four of the top Ga atoms and NH₃ on the rest", "note": "1.0 per nm²; B bonded to the surface's N at 1.59 Å, hydrogen-bonded; its class is unchecked against measurements", "r²SCAN+rVV10": -0.99, "rev-vdW-DF2": -0.86, "RPBE-D3": -0.84, "HSE06-D3": -1.12, "ωB97M-V": -0.98}, {"member": "θ-TaN(0001), with a full layer of NH in the places of the next N", "note": "1.1 per nm²; B bonded to the surface's N at 1.49 Å, hydrogen-bonded, with 1 N–H bond of the slab opened; its class is unchecked against measurements", "r²SCAN+rVV10": -0.95, "rev-vdW-DF2": -0.83, "vdW-DF2": -0.3}], "agreement": {"margin": 0.05, "all methods": {"on_each_member's_sign": {"agree": 5, "disagree": 0}, "on_each_pair's_order": {"agree": 7, "disagree": 0, "too_close_to_tell": 3}}, "rev-vdW-DF2 against r²SCAN+rVV10": {"on_each_member's_sign": {"agree": 5, "disagree": 0}, "on_each_pair's_order": {"agree": 8, "disagree": 0, "too_close_to_tell": 2}, "mean_difference": 0.12, "mean_absolute_difference_as_percent_of_the_mean_size": 10.4, "mean_absolute_difference_in_changes_between_members_as_percent_of_their_mean_size": 6.1}, "RPBE-D3 against r²SCAN+rVV10": {"on_each_member's_sign": {"agree": 3, "disagree": 0}, "on_each_pair's_order": {"agree": 2, "disagree": 0, "too_close_to_tell": 1}, "mean_difference": 0.12, "mean_absolute_difference_as_percent_of_the_mean_size": 10.1, "mean_absolute_difference_in_changes_between_members_as_percent_of_their_mean_size": 8.0}, "HSE06-D3 against r²SCAN+rVV10": {"on_each_member's_sign": {"agree": 3, "disagree": 0}, "on_each_pair's_order": {"agree": 3, "disagree": 0}, "mean_difference": -0.133, "mean_absolute_difference_as_percent_of_the_mean_size": 11.2, "mean_absolute_difference_in_changes_between_members_as_percent_of_their_mean_size": 4.0}, "ωB97M-V against r²SCAN+rVV10": {"on_each_member's_sign": {"agree": 3, "disagree": 0}, "on_each_pair's_order": {"agree": 2, "disagree": 0, "too_close_to_tell": 1}, "mean_difference": -0.0267, "mean_absolute_difference_as_percent_of_the_mean_size": 2.8, "mean_absolute_difference_in_changes_between_members_as_percent_of_their_mean_size": 9.3}, "vdW-DF2 against r²SCAN+rVV10": {"on_each_member's_sign": {"agree": 2, "disagree": 0}, "on_each_pair's_order": {"agree": 1, "disagree": 0}, "mean_difference": 0.65, "mean_absolute_difference_as_percent_of_the_mean_size": 58.8, "mean_absolute_difference_in_changes_between_members_as_percent_of_their_mean_size": 0.0}}}]}